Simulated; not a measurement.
{"formula": "MgTa2O6", "space_group": "Pbcn", "property": "orbital make-up of the electronic states", "method": {"name": "r²SCAN, with Löwdin's projections of the states", "program": "our DFT code", "known_error": "In our tests on 61 crystals, our DFT code and VASP agreed within 0.05 eV on a centre and 1 point on a share nine times in ten, but another choice of orbitals often changes a share by 10 to 60% of itself, and typically moves a centre by 0.1 eV, or by 0.3 for an early metal's d and 0.7 for a metal's p."}, "notes": ["Our DFT code projects the states on free atoms' orbitals, made orthogonal by Löwdin's method, and our own script averages over energy, so counts and shares are approximate.", "A shell's centre is the mean energy of the middle 80% of its filled states, over all its element's atoms, and its marks are the means around their 10% and 90% points. Its count includes its share of the bonds, so a formally empty shell has one too.", "What a shell has below the lowest energy that is counted, as in the 2s bands of N, O and F, is left out, so its count can be short.", "Energies are from the valence-band top, and states are counted down to −12 eV. A shell may have gaps between its marks, so its centre is a mean and needn't be a level. Weight in a distant band can pull a mark far out, and the centre too.", "The shares of the highest filled and the lowest empty state are means over any states that are degenerate with them. Those within 0.3 eV can differ, since a flatter band nearby can outweigh that state.", "The rest of the states lies in shells that aren't named, such as most elements' outer s, or in no orbital, as between the atoms. Most metals' empty p shells aren't projected on, so their neighbours' counts and shares take in part of that weight.", "These states are calculated without spin–orbit coupling, which would split Ta 5d.", "The remaining notes are on the crystal's structure and ground state.", "In a wide-gap oxide of Ti, V, Nb, Ta, Mo or W, the gap in r²SCAN is typically 0 to 15% below the measured edge of absorption, by our tests."], "structure": {"cell": {"a": 14.19, "b": 5.713, "c": 5.038}, "sites": [["Mg", "4c", 0, 0.1606, 0.25], ["Ta", "8d", 0.1598, 0.3215, 0.7424], ["O", "8d", 0.0793, 0.1155, 0.5902], ["O", "8d", 0.0962, 0.3952, 0.0712], ["O", "8d", 0.2442, 0.3745, 0.4176]], "relaxed_in": "r²SCAN", "starting_structure": "a guess, made by putting other elements into another crystal's structure, and relaxing or resizing it with learned potentials"}, "values": {"filled_shells": {"Ta 5d": {"electrons_per_atom": 2.3, "centre_eV": -3.41, "lower_mark_eV": -4.9, "upper_mark_eV": -1.3}, "O 2p": {"electrons_per_atom": 5.0, "centre_eV": -2.14, "lower_mark_eV": -4.5, "upper_mark_eV": -0.4}}, "shares_within_0.3_eV_of_the_valence_band_top_percent": {"O 2p": 96, "Ta 5d": 3, "the rest": 1}, "shares_within_0.3_eV_of_the_conduction_band_bottom_percent": {"Ta 5d": 77, "O 2p": 18, "the rest": 6}, "shares_of_the_highest_filled_state_percent": {"O 2p": 98, "the rest": 1}, "shares_of_the_lowest_empty_state_percent": {"Ta 5d": 73, "O 2p": 19, "the rest": 7}}, "ground_state": {"method": "r²SCAN", "program": "our DFT code", "energy_above_hull_meV_per_atom": 0, "magnetic_order": "none"}, "run_times": {"this_property": ["Our DFT code, r²SCAN single point with density of states (36 atoms, 75 k-points, 440-point k-mesh for the density of states): 57 s on 16 vCPUs (AMD EPYC)."]}}